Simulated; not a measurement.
{"title": "C dissolved in Ni₃Al, between its sites and at its vacancies", "series": ["C in intermetallic compounds, at vacancies", "C in intermetallic compounds, between the sites", "Light impurities in Ni₃Al, at Al vacancies", "Light impurities in Ni₃Al, at Ni vacancies", "Light impurities in Ni₃Al, between the sites"], "method": "Plane-wave PAW DFT in VASP 6.6.1, in a neutral periodic cell of the ideal crystal, of fixed size, with no spin–orbit coupling. The supercells have no spin, though PBEsol tested the guest's main structures for a moment. The learned potentials PET-MAD-S 1.6 and PET-OMat-S 1.0 proposed structures and shaped the optimiser's steps, and give none of the values. r²SCAN relaxed them with quicker settings: a coarse 2×2×2 k-mesh, a smearing of 0.2 eV, a cutoff of 400 eV, and softer PAW datasets, some with fewer semicore shells. Those also gave the guest's force constants, by central differences with the host held still. Its final energies are single points at 500 eV, with the recommended or harder datasets, on a 6×6×6 mesh in the coarse mesh's density (Harris's energy), extrapolated from a smearing of 0.1 eV to none. For those each structure was given any symmetry that it had within 0.1 Å, and stretched to those datasets' lattice, which was relaxed at 800 eV. r²SCAN+rVV10, PBEsol and RPBE gave single points at those structures on the coarse mesh, stretched to each one's own lattice (for r²SCAN+rVV10 only to first order, by the pressure), and take r²SCAN's correction for the mesh and its force constants. Each relaxed its own gases and elements.", "search": "Each potential relaxed the guest from starts all over the crystal and within 2.8 Å of each vacancy, and shook the lowest forms. Forms with a neighbour of another element in the vacancy, and the guest at that neighbour's site, were also sought. r²SCAN screened the unlike low ones by single points, and relaxed the likeliest. A lower form can be missed, and the guest meets no other defect or guest. Twenty random cases were searched again, harder and from another seed but with the same potentials. They gave no lower interstitial, and one trap that was 0.04 eV lower. ", "definitions": "A solution energy is that of putting one guest atom in the crystal, in the lowest form found, and is positive where that costs energy. It's static unless it has the zero-point energies, of the guest and the gas alone. At a vacancy the guest may take the empty site or lie beside it, and the removed atom joins its own pure element (face-centred cubic Al; face-centred cubic Ni), so those energies are lower in a crystal that is poor in that element, and the sites are not for one equilibrium. A binding energy is that gained when an interstitial guest meets a vacancy that is already there. A solubility is the guests per host atom in equilibrium with 1 bar of each named gas, for an ideal gas and guests that don't meet. Above about −2 it only says how far the guest's activity must fall for the solution to be dilute, and any compound that the guest forms with the host would cap it. Values at a temperature count the guest's own harmonic vibrations and its equivalent places, but not the host's vibrations, expansion, melting or changes of phase, which can be worth a decade or two. A relaxation volume is the defect's swelling of the crystal at a fixed shape: the rise in the cell's pressure times its volume, over the bulk modulus for an even scaling of the perfect crystal. A free crystal's can differ much where the crystal is anisotropic or its atoms shift under pressure, and a small one even in sign. The strain energy is roughly what the even swelling would release, and hasn't been taken off.", "known_errors": "We found no sound measurement for this sort of guest and host, so these values are unchecked. In tests, a still finer mesh moved solution and binding energies by up to 0.07 eV (6%) in eight cases, harder datasets at 600 eV by up to 0.04 eV (1%) in six, and a self-consistent density moved five solution energies by up to 0.03 eV (1%). Seventeen metals' vacancies were within 3% of a second program's. The fine mesh's own correction can be 0.6 eV (20 to 60%), so the other methods, which borrow it, aren't wholly independent. The cell's size wasn't tested. Relaxation volumes come from the coarse mesh, and were up to 12% off for five interstitials, and probably about 20% for copper's vacancy, though one doubtful test gave 50%.", "doubts": ["With spin, r²SCAN makes this crystal ferromagnetic. These runs leave that out."], "host": {"name": "Ni₃Al", "structure": "Cu₃Au type", "space_group": "Pm-3m (221)", "r²SCAN lattice constants, Å": [3.523, 3.523, 3.523], "r²SCAN bulk modulus, under a uniform stretch with no relaxation, GPa": 203, "supercell": "108 sites, about 11 Å or more from their images", "formation energy, eV per atom": {"r²SCAN": -0.42, "r²SCAN+rVV10": -0.41, "PBEsol": -0.45, "RPBE": -0.42}, "r²SCAN mean Bader charges, e": {"Ni": -0.68, "Al": 2.03}}, "forms": {"as an interstitial": {"solution energy, eV": {"from diamond": {"static": {"r²SCAN": -0.38, "r²SCAN+rVV10": -0.36, "PBEsol": -0.57, "RPBE": -0.39}}, "from CH₄, leaving H₂": {"static": {"r²SCAN": 0.96, "r²SCAN+rVV10": 0.86, "PBEsol": 0.72, "RPBE": 1.06}, "with zero-point energies": {"r²SCAN": 0.43, "r²SCAN+rVV10": 0.32, "PBEsol": 0.2, "RPBE": 0.54}}}, "agreement": "r²SCAN, r²SCAN+rVV10, PBEsol and RPBE put the static solution energy from diamond from -0.57 to -0.36 eV, a spread of 55% of r²SCAN's value.", "log₁₀ of the solubility in this form": {"under CH₄ and H₂": {"100 °C": {"r²SCAN": -3.4, "r²SCAN+rVV10": -1.9, "PBEsol": -0.2, "RPBE": -4.9}, "400 °C": {"r²SCAN": 0.1, "r²SCAN+rVV10": 0.9, "PBEsol": 1.8, "RPBE": -0.8}, "800 °C": {"r²SCAN": 1.9, "r²SCAN+rVV10": 2.4, "PBEsol": 3.0, "RPBE": 1.4}}}, "r²SCAN's lowest form": {"form": "The guest lies 1.76 Å from the nearest site, which is one of Ni.", "guest's nearest atoms' distances, Å": {"Ni": [1.84, 1.84, 1.84, 1.84, 1.84, 1.84]}, "guest's Bader charge, e": -0.84, "guest's Bader volume, Å³": 7.0, "quanta of the guest's vibrations, meV": [86, 86, 86], "relaxation volume, Å³": 7.8, "strain energy of the fixed cell, eV": 0.03, "atoms around the guest (x y z from it, Å)": "Ni 0.00 0.00 -1.84; Ni 0.00 -1.84 0.00; Ni -1.84 0.00 0.00; Ni 1.84 0.00 0.00; Ni 0.00 1.84 0.00; Ni 0.00 0.00 1.84; Al -1.80 -1.80 -1.80; Al 1.80 -1.80 -1.80; Al -1.80 1.80 -1.80; Al 1.80 1.80 -1.80; Al -1.80 -1.80 1.80; Al 1.80 -1.80 1.80; Al -1.80 1.80 1.80; Al 1.80 1.80 1.80"}}, "at the Al vacancy": {"lone vacancy's formation energy, eV": {"r²SCAN": 3.87, "r²SCAN+rVV10": 3.95, "PBEsol": 4.01, "RPBE": 3.52}, "solution energy, with the making of the vacancy, eV": {"from diamond": {"static": {"r²SCAN": 3.29, "r²SCAN+rVV10": 3.4, "PBEsol": 3.26, "RPBE": 3.0}}, "from CH₄, leaving H₂": {"static": {"r²SCAN": 4.64, "r²SCAN+rVV10": 4.62, "PBEsol": 4.56, "RPBE": 4.45}, "with zero-point energies": {"r²SCAN": 4.1, "r²SCAN+rVV10": 4.08, "PBEsol": 4.03, "RPBE": 3.93}}}, "binding energy, eV": {"static": {"r²SCAN": 0.19, "r²SCAN+rVV10": 0.19, "PBEsol": 0.17, "RPBE": 0.13}, "with zero-point energies": {"r²SCAN": 0.19, "r²SCAN+rVV10": 0.19, "PBEsol": 0.18, "RPBE": 0.14}}, "agreement": "r²SCAN, r²SCAN+rVV10, PBEsol and RPBE put the static binding energy from 0.13 to 0.19 eV, a spread of 32% of r²SCAN's value.", "log₁₀ of the vacancies per host atom that would trap half of the guests": {"100 °C": {"r²SCAN": -4.1, "r²SCAN+rVV10": -4.1, "PBEsol": -3.9, "RPBE": -3.4}, "400 °C": {"r²SCAN": -2.9, "r²SCAN+rVV10": -2.9, "PBEsol": -2.8, "RPBE": -2.5}, "800 °C": {"r²SCAN": -2.4, "r²SCAN+rVV10": -2.4, "PBEsol": -2.3, "RPBE": -2.2}}, "in r²SCAN": {"form": "The guest lies 1.71 Å from the nearest site, which is one of Ni. Site with no atom of its own within 0.7 Å: Al (3.0 Å from the guest).", "guest's nearest atoms' distances, Å": {"Ni": [1.82, 1.82, 1.82, 1.86, 1.86, 1.86]}, "guest's Bader charge, e": -0.85, "guest's Bader volume, Å³": 7.1, "quanta of the guest's vibrations, meV": [84, 85, 85], "relaxation volume, Å³": 2.7, "strain energy of the fixed cell, eV": 0.0, "atoms around the guest (x y z from it, Å)": "Ni 0.03 0.03 -1.82; Ni 0.03 -1.82 0.03; Ni -1.82 0.03 0.03; Ni 1.86 0.04 0.04; Ni 0.04 1.86 0.04; Ni 0.04 0.04 1.86; Al 1.83 -1.75 -1.75; Al -1.75 1.83 -1.75; Al -1.75 -1.75 1.83; Al 1.83 1.83 -1.75; Al 1.83 -1.75 1.83; Al -1.75 1.83 1.83; Al 1.84 1.84 1.84"}}, "at the Ni vacancy": {"lone vacancy's formation energy, eV": {"r²SCAN": 1.69, "r²SCAN+rVV10": 1.77, "PBEsol": 1.75, "RPBE": 1.5}, "solution energy, with the making of the vacancy, eV": {"from diamond": {"static": {"r²SCAN": 1.14, "r²SCAN+rVV10": 1.21, "PBEsol": 1.07, "RPBE": 1.05}}, "from CH₄, leaving H₂": {"static": {"r²SCAN": 2.48, "r²SCAN+rVV10": 2.43, "PBEsol": 2.36, "RPBE": 2.5}, "with zero-point energies": {"r²SCAN": 1.93, "r²SCAN+rVV10": 1.89, "PBEsol": 1.83, "RPBE": 1.97}}}, "binding energy, eV": {"static": {"r²SCAN": 0.17, "r²SCAN+rVV10": 0.2, "PBEsol": 0.1, "RPBE": 0.06}, "with zero-point energies": {"r²SCAN": 0.18, "r²SCAN+rVV10": 0.21, "PBEsol": 0.12, "RPBE": 0.07}}, "agreement": "r²SCAN, r²SCAN+rVV10, PBEsol and RPBE put the static binding energy from 0.06 to 0.20 eV, a spread of 82% of r²SCAN's value.", "log₁₀ of the vacancies per host atom that would trap half of the guests": {"100 °C": {"r²SCAN": -3.4, "r²SCAN+rVV10": -3.8, "PBEsol": -2.5, "RPBE": -1.9}, "400 °C": {"r²SCAN": -2.4, "r²SCAN+rVV10": -2.5, "PBEsol": -1.8, "RPBE": -1.5}, "800 °C": {"r²SCAN": -1.9, "r²SCAN+rVV10": -2.0, "PBEsol": -1.5, "RPBE": -1.3}}, "in r²SCAN": {"form": "The guest lies 1.67 Å from the nearest site, which is one of Ni. Site with no atom of its own within 0.7 Å: Ni (1.7 Å from the guest).", "guest's nearest atoms' distances, Å": {"Ni": [1.82, 1.82, 1.82, 1.82, 1.89]}, "guest's Bader charge, e": -0.76, "guest's Bader volume, Å³": 8.6, "quanta of the guest's vibrations, meV": [55, 91, 91], "relaxation volume, Å³": 3.2, "strain energy of the fixed cell, eV": 0.01, "atoms around the guest (x y z from it, Å)": "Ni 0.00 -1.81 0.09; Ni -1.81 0.00 0.09; Ni 1.81 0.00 0.09; Ni 0.00 1.81 0.09; Ni 0.00 0.00 1.89; Al -1.75 -1.75 -1.70; Al 1.75 -1.75 -1.70; Al -1.75 1.75 -1.70; Al 1.75 1.75 -1.70; Al -1.80 -1.80 1.89; Al 1.80 -1.80 1.89; Al -1.80 1.80 1.89; Al 1.80 1.80 1.89"}}}, "run_times": ["a perfect crystal, relaxed in r²SCAN in VASP, 5 runs (1 to 4 atoms): 50 to 210 s each on 32 vCPUs (AMD EPYC, Intel Xeon).", "a perfect crystal, relaxed in PBEsol in VASP, 4 runs (1 to 4 atoms): 27 to 49 s each on 32 vCPUs (AMD EPYC, Intel Xeon).", "a perfect crystal, relaxed in RPBE in VASP, 4 runs (1 to 4 atoms): 27 to 111 s each on 32 vCPUs (AMD EPYC, Intel Xeon).", "a perfect crystal, relaxed in r²SCAN+rVV10 in VASP, 4 runs (1 to 4 atoms): 52 to 128 s each on 32 vCPUs (AMD EPYC, Intel Xeon).", "a reference gas, relaxed in r²SCAN in VASP, with its vibrations, 2 runs (2 to 5 atoms): 197 to 443 s each on 16 vCPUs (AMD EPYC).", "a reference gas, relaxed in PBEsol in VASP, with its vibrations, 2 runs (2 to 5 atoms): 195 to 223 s each on 16 vCPUs (AMD EPYC).", "a reference gas, relaxed in RPBE in VASP, with its vibrations, 2 runs (2 to 5 atoms): 90 to 269 s each on 16 vCPUs (AMD EPYC, Intel Xeon).", "a reference gas, relaxed in r²SCAN+rVV10 in VASP, with its vibrations, 2 runs (2 to 5 atoms): 550 to 2,214 s each on 16 vCPUs (AMD EPYC).", "single points in r²SCAN and r²SCAN+rVV10 in VASP, with Bader charges by critic2, and r²SCAN's levels on the fine mesh, 7 runs (107 to 109 atoms): 1,655 to 6,882 s each on 32 vCPUs (AMD EPYC, Intel Xeon).", "a PBEsol single point in VASP, on the coarse mesh, 7 runs (107 to 109 atoms): 459 to 1,039 s each on 16 vCPUs (AMD EPYC, Intel Xeon).", "a RPBE single point in VASP, on the coarse mesh, 7 runs (107 to 109 atoms): 502 to 884 s each on 16 vCPUs (AMD EPYC, Intel Xeon).", "a search for forms and paths with the learned potential PET-MAD-S 1.6, which only proposes structures (109 atoms): 1,046 s on 8 vCPUs (AMD EPYC).", "a search for forms and paths with the learned potential PET-OMat-S 1.0, which only proposes structures (109 atoms): 574 s on 8 vCPUs (AMD EPYC).", "the choice of the next runs, with any further paths from the learned potential PET-MAD-S 1.6, 3 runs: 2 to 3 s each on 4 vCPUs (AMD EPYC, Intel Xeon).", "a r²SCAN single point in VASP, to screen a proposed structure, 19 runs (107 to 109 atoms): 642 to 1,591 s each on 16 vCPUs (AMD EPYC, Intel Xeon).", "a r²SCAN relaxation in VASP, with the guest's force constants, 3 runs (108 to 109 atoms): 1,635 to 2,716 s each on 32 vCPUs (AMD EPYC).", "a r²SCAN search for a saddle in VASP, with the guest's force constants and a descent to its ends (109 atoms): 3,880 s on 32 vCPUs (AMD EPYC).", "PBEsol single points in VASP, with and without spin, 4 runs (108 to 109 atoms): 1,845 to 2,524 s each on 16 vCPUs (AMD EPYC, Intel Xeon).", "a search for single sites' forms with the learned potential PET-MAD-S 1.6, which only proposes structures, 2 runs (107 atoms): 252 to 267 s each on 4 vCPUs (AMD EPYC).", "a search for single sites' forms with the learned potential PET-OMat-S 1.0, which only proposes structures, 2 runs (107 atoms): 87 to 129 s each on 4 vCPUs (AMD EPYC).", "a r²SCAN relaxation in VASP, 3 runs (107 atoms): 808 to 8,146 s each on 32 vCPUs (AMD EPYC, Intel Xeon).", "a search for the guest's forms at a vacancy with the learned potential PET-MAD-S 1.6, which only proposes structures, 4 runs (108 atoms): 255 to 464 s each on 8 vCPUs (AMD EPYC).", "a search for the guest's forms at a vacancy with the learned potential PET-OMat-S 1.0, which only proposes structures, 2 runs (108 atoms): 146 to 191 s each on 8 vCPUs (AMD EPYC)."]}